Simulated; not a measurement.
{"series": "Wet etching by water, helped by F⁻, with 3 further water molecules: Si–OH, with OH or OSiH₃ on the centre", "what_changes": "the number of OSiH₃ groups on the centre", "about": "These values are gathered from the members' own records, and the series may have further members that aren't given here. A pair of members is compared in the methods that have both. The methods disagree on it if two put it in opposite orders, each by more than any stated margin, and it's otherwise too close to tell if one is within that margin. Signs are counted likewise. A percentage is null where the mean size is within the margin. Agreement between methods doesn't show that they're right.", "quantities": [{"quantity": "the free-energy barrier at 25 °C, in kJ/mol, as the largest rise from the separate reactants, their complex or an intermediate", "methods_and_checks": ["Each cluster is a free molecule, whose name gives the bond that breaks after a dash, or as atoms 1 and 2 of its SMILES, and one step's rate isn't a film's etch rate. The functionals' values are def2-TZVPD single points by PySCF 2.15.1, in SMD water unless another continuum is named, on B3LYP-D4's structures, which a learned potential proposed, and with B3LYP-D4's vibrations. Any CCSD(T) is Psi4 1.11's DLPNO, with MP2's correction to the basis limit and ωB97M-V's solvation. The separate reactants are the cluster alone, and the etchant with its waters, each at 1 mol/L but for water, which is pure. Every method's barrier is along the path whose top is the lowest found by ωB97M-V, though it may start from a minimum beside that path, and every method's highest free energy is on that same path, which needn't be the lowest by the other methods. These calculations missed their check against measurements. ωB97M-V's barriers are 13 kJ/mol (17%) off on average for molecules in water, and order 49 of 53 clearly different pairs rightly, but its differences are about as far off as the measured ones are large. Against films' etch rates it's 27 kJ/mol (30%) off for Si, Ge and their compounds, and 44 (54%) too low for metals' oxides. It orders only 24 of 35 clear pairs of films rightly, and wrongly makes nitride faster than silica in dilute HF, and Ge slower than Si in H₂O₂.", "Water's own path also runs in such a bath, so a barrier above water's doesn't mean that this etchant slows the step."], "members": [{"member": "Si(OH)₃–OH", "note": "Associative.", "ωB97M-V": 99.8, "PBE0-D3(BJ)": 94.0, "r²SCAN-D4": 83.9, "LC-ωPBE-D3(BJ)": 100.9, "CCSD(T)": 109.4, "ωB97M-V in C-PCM": 93.6}, {"member": "Si(OSiH₃)₃–OH", "note": "Associative.", "ωB97M-V": 89.8, "PBE0-D3(BJ)": 85.8, "r²SCAN-D4": 73.5, "LC-ωPBE-D3(BJ)": 91.1, "ωB97M-V in C-PCM": 80.5}], "agreement": {"margin": 4.0, "all methods": {"on_each_member's_sign": {"agree": 2, "disagree": 0}, "on_each_pair's_order": {"agree": 1, "disagree": 0}}, "PBE0-D3(BJ) against ωB97M-V": {"on_each_member's_sign": {"agree": 2, "disagree": 0}, "on_each_pair's_order": {"agree": 1, "disagree": 0}, "mean_difference": -4.9, "mean_absolute_difference_as_percent_of_the_mean_size": 5.2, "mean_absolute_difference_in_changes_between_members_as_percent_of_their_mean_size": 18.0}, "r²SCAN-D4 against ωB97M-V": {"on_each_member's_sign": {"agree": 2, "disagree": 0}, "on_each_pair's_order": {"agree": 1, "disagree": 0}, "mean_difference": -16.1, "mean_absolute_difference_as_percent_of_the_mean_size": 17.0, "mean_absolute_difference_in_changes_between_members_as_percent_of_their_mean_size": 4.0}, "LC-ωPBE-D3(BJ) against ωB97M-V": {"on_each_member's_sign": {"agree": 2, "disagree": 0}, "on_each_pair's_order": {"agree": 1, "disagree": 0}, "mean_difference": 1.2, "mean_absolute_difference_as_percent_of_the_mean_size": 1.3, "mean_absolute_difference_in_changes_between_members_as_percent_of_their_mean_size": 2.0}, "ωB97M-V in C-PCM against ωB97M-V": {"on_each_member's_sign": {"agree": 2, "disagree": 0}, "on_each_pair's_order": {"agree": 1, "disagree": 0}, "mean_difference": -7.75, "mean_absolute_difference_as_percent_of_the_mean_size": 8.2, "mean_absolute_difference_in_changes_between_members_as_percent_of_their_mean_size": 31.0}}}, {"quantity": "the path's highest free energy above the separate reactants at 25 °C, in kJ/mol", "methods_and_checks": ["Each cluster is a free molecule, whose name gives the bond that breaks after a dash, or as atoms 1 and 2 of its SMILES, and one step's rate isn't a film's etch rate. The functionals' values are def2-TZVPD single points by PySCF 2.15.1, in SMD water unless another continuum is named, on B3LYP-D4's structures, which a learned potential proposed, and with B3LYP-D4's vibrations. Any CCSD(T) is Psi4 1.11's DLPNO, with MP2's correction to the basis limit and ωB97M-V's solvation. The separate reactants are the cluster alone, and the etchant with its waters, each at 1 mol/L but for water, which is pure. Every method's barrier is along the path whose top is the lowest found by ωB97M-V, though it may start from a minimum beside that path, and every method's highest free energy is on that same path, which needn't be the lowest by the other methods. These calculations missed their check against measurements. ωB97M-V's barriers are 13 kJ/mol (17%) off on average for molecules in water, and order 49 of 53 clearly different pairs rightly, but its differences are about as far off as the measured ones are large. Against films' etch rates it's 27 kJ/mol (30%) off for Si, Ge and their compounds, and 44 (54%) too low for metals' oxides. It orders only 24 of 35 clear pairs of films rightly, and wrongly makes nitride faster than silica in dilute HF, and Ge slower than Si in H₂O₂.", "Water's own path also runs in such a bath, so a barrier above water's doesn't mean that this etchant slows the step."], "members": [{"member": "Si(OH)₃–OH", "ωB97M-V": 99.8, "PBE0-D3(BJ)": 94.0, "r²SCAN-D4": 83.9, "LC-ωPBE-D3(BJ)": 100.9, "CCSD(T)": 109.4, "ωB97M-V in C-PCM": 93.6}, {"member": "Si(OSiH₃)₃–OH", "ωB97M-V": 89.8, "PBE0-D3(BJ)": 85.8, "r²SCAN-D4": 73.5, "LC-ωPBE-D3(BJ)": 91.1, "ωB97M-V in C-PCM": 80.5}], "agreement": {"margin": 4.0, "all methods": {"on_each_member's_sign": {"agree": 2, "disagree": 0}, "on_each_pair's_order": {"agree": 1, "disagree": 0}}, "PBE0-D3(BJ) against ωB97M-V": {"on_each_member's_sign": {"agree": 2, "disagree": 0}, "on_each_pair's_order": {"agree": 1, "disagree": 0}, "mean_difference": -4.9, "mean_absolute_difference_as_percent_of_the_mean_size": 5.2, "mean_absolute_difference_in_changes_between_members_as_percent_of_their_mean_size": 18.0}, "r²SCAN-D4 against ωB97M-V": {"on_each_member's_sign": {"agree": 2, "disagree": 0}, "on_each_pair's_order": {"agree": 1, "disagree": 0}, "mean_difference": -16.1, "mean_absolute_difference_as_percent_of_the_mean_size": 17.0, "mean_absolute_difference_in_changes_between_members_as_percent_of_their_mean_size": 4.0}, "LC-ωPBE-D3(BJ) against ωB97M-V": {"on_each_member's_sign": {"agree": 2, "disagree": 0}, "on_each_pair's_order": {"agree": 1, "disagree": 0}, "mean_difference": 1.2, "mean_absolute_difference_as_percent_of_the_mean_size": 1.3, "mean_absolute_difference_in_changes_between_members_as_percent_of_their_mean_size": 2.0}, "ωB97M-V in C-PCM against ωB97M-V": {"on_each_member's_sign": {"agree": 2, "disagree": 0}, "on_each_pair's_order": {"agree": 1, "disagree": 0}, "mean_difference": -7.75, "mean_absolute_difference_as_percent_of_the_mean_size": 8.2, "mean_absolute_difference_in_changes_between_members_as_percent_of_their_mean_size": 31.0}}}]}